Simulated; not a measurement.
{"formula": "Ca2GdSbO6", "space_group": "Pc", "property": "refractive index and optical absorption", "method": {"name": "r²SCAN by independent particles, moved to HSE06's gap, without excitons, local fields, phonons or spin–orbit coupling", "program": "dft", "known_error": "We have no test on magnets, and in our tests on 54 other crystals with direct gaps over 1.2 eV, it missed the refractive index measured below the gap by 3% on average."}, "notes": ["In a magnet one shift for all transitions is crude, and those within an ion's own shell, which colour many such crystals, are missing. r²SCAN misplaces the f levels of Gd, so the transitions from or to them are unreliable.", "The remaining notes are on the crystal's structure and ground state.", "The gap in r²SCAN is typically 20 to 30% too narrow, by our tests.", "r²SCAN can choose the wrong magnetic order, or give one to a crystal that really has none."], "caution": "The crystal's structure or ground state is in some doubt; see the notes after the results.", "values": {"refractive_index_at_long_wavelengths": 1.89, "electronic_permittivity": 3.57, "refractive_index_at_589_nm": 1.92, "refractive_index_at_589_nm_by_polarisation": {"nearly perpendicular to the ab plane": 1.9, "along b": 1.93, "at 7° from a": 1.93}, "birefringence_at_long_wavelengths": 0.031, "birefringence_at_589_nm": 0.032, "abbe_number": 47, "onset_of_direct_absorption_at_1_per_μm_eV": 5.95, "onset_above_band_gap_eV": 0.24, "onset_of_direct_absorption_at_10_per_μm_eV": 6.22, "direct_absorption_at_589_nm_per_μm": 0, "efficiency_of_an_ideal_solar_cell_0.5_μm_thick_by_direct_absorption_percent": 0.0}, "structure": {"cell": {"a": 5.568, "b": 5.854, "c": 9.786, "beta": 124.31}, "sites": [["Ca", "2a", 0, 0.1971, 0], ["Ca", "2a", 0.2308, 0.2448, 0.7473], ["Gd", "2a", 0.456, 0.3124, 0.4918], ["Sb", "2a", 0.7317, 0.2469, 0.2474], ["O", "2a", 0.0832, 0.0746, 0.3067], ["O", "2a", 0.3923, 0.4308, 0.1951], ["O", "2a", 0.4976, 0.0413, 0.674], ["O", "2a", 0.6207, 0.3114, 0.0187], ["O", "2a", 0.8273, 0.1899, 0.4752], ["O", "2a", 0.9871, 0.4754, 0.8236]], "relaxed_in": "r²SCAN", "starting_structure": "a guess, made by putting other elements into another crystal's structure, and relaxing or resizing it with learned potentials"}, "ground_state": {"method": "r²SCAN", "program": "dft", "energy_above_hull_meV_per_atom": 0, "magnetic_order": "ferromagnetic", "kind_of_order_is_decided_in_this_method": false}, "notes_on_the_results": {"notes": ["Every transition is moved up by 1.11 eV, which makes the least direct gap 5.93 eV, as in HSE06. The band gap in HSE06 is 5.71 eV, and without phonons nothing is absorbed between the two.", "The transition across r²SCAN's least direct gap, at Γ, is allowed: its Kane energy 2|p|²/m is 1.32 eV, as a mean over polarisations. Another strong transition lies only 0.12 eV higher, and isn't counted.", "The polarisations' onsets lie close together: their spread, from where one reaches 1 per μm to where all do, is 0.03 eV.", "Up to 13 eV, the mean ε₂, smoothed by 0.1 eV, has a peak of 6.1 at 10.3 eV.", "The onsets share the error of HSE06's gap. In our tests on crystals other than halides to which it gave 4 to 6 eV, HSE06 missed 14 measured band gaps by 0.4 eV on average, nearly always too narrow, and 28 edges of absorption by as much, either way.", "The remaining notes are on the crystal's structure and ground state.", "The magnetic order is undecided, since the lowest states are too close to rank with confidence.", "The gap depends on the order: in r²SCAN and on the same k-points, another state, with opposed spins and no net moment, has a gap that is 0.06 eV wider."]}, "run_times": {"this_property": ["HSE06 single point with band energies (20 atoms, 24 k-points, bands at 8 k-points, spin-polarised): 2.3 min on 16 vCPUs (Intel Xeon).", "r²SCAN single point with independent-particle optics (20 atoms, 150 k-points, 75-point k-mesh for the optics, 198 bands, k·p interpolation between the k-points, spin-polarised): 2.5 min on 16 vCPUs (Intel Xeon).", "r²SCAN single point with independent-particle optics (20 atoms, 150 k-points, 1 k-point for the optics, 81 empty bands, spin-polarised): 78 s on 16 vCPUs (AMD EPYC).", "Together these used 98 vCPU-minutes."]}}